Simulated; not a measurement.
{"formula": "Nb5MnRu10B4", "space_group": "P4/m", "property": "orbital make-up of the electronic states", "method": {"name": "r²SCAN, with Löwdin's projections of the states", "program": "our DFT code", "known_error": "In our tests on 61 crystals, our DFT code and VASP agreed within 0.05 eV on a centre and 1 point on a share nine times in ten, but another choice of orbitals often changes a share by 10 to 60% of itself, and typically moves a centre by 0.1 eV, or by 0.3 for an early metal's d and 0.7 for a metal's p."}, "notes": ["Our DFT code projects the states on free atoms' orbitals, made orthogonal by Löwdin's method, and our own script averages over energy, so counts and shares are approximate.", "A shell's centre is the mean energy of the middle 80% of its filled states, over all its element's atoms, and its marks are the means around their 10% and 90% points. Its count includes its share of the bonds, so a formally empty shell has one too.", "Energies are from the Fermi level, and states are counted down to −12 eV, or −17 for Nb 4d and B 2p. A shell may have gaps between its marks, so its centre is a mean and needn't be a level. Weight in a distant band can pull a mark far out, and the centre too.", "Densities of states are of both spins, and are converged to about 5%, except beside narrow peaks and in dips. Those at the Fermi level are averaged over about 0.1 eV, so beside a steep edge they take in its tail.", "The rest of the states lies in shells that aren't named, such as most elements' outer s, or in no orbital, as between the atoms. Most metals' empty p shells aren't projected on, so their neighbours' counts and shares take in part of that weight.", "The remaining notes are on the crystal's structure and ground state.", "A non-collinear magnetic order, of which none was calculated, may be lower.", "r²SCAN can give a metal moments that are too large, or that the real one lacks, and can choose the wrong order."], "structure": {"cell": {"a": 9.321, "c": 3}, "sites": [["Nb", "1a", 0, 0, 0], ["Nb", "4j", 0.1791, 0.3258, 0], ["Mn", "1c", 0.5, 0.5, 0], ["Ru", "2f", 0, 0.5, 0.5], ["Ru", "4k", 0.0722, 0.781, 0.5], ["Ru", "4k", 0.2848, 0.5701, 0.5], ["B", "4j", 0.128, 0.618, 0]], "relaxed_in": "r²SCAN", "starting_structure": "a guess, made by putting other elements into another crystal's structure, and relaxing or resizing it with learned potentials"}, "values": {"filled_shells": {"Nb 4d": {"electrons_per_atom": 4.0, "centre_eV": -2.99, "lower_mark_eV": -5.4, "upper_mark_eV": -0.8}, "Mn 3d": {"electrons_per_atom": 5.5, "centre_eV": -2.73, "lower_mark_eV": -4.6, "upper_mark_eV": -0.9}, "Ru 4d": {"electrons_per_atom": 7.2, "centre_eV": -3.14, "lower_mark_eV": -5.7, "upper_mark_eV": -1.0}, "B 2p": {"electrons_per_atom": 2.4, "centre_eV": -4.58, "lower_mark_eV": -6.4, "upper_mark_eV": -1.5}}, "states_at_the_fermi_level_per_eV_per_atom": 0.36, "mean_states_per_eV_per_atom_in_ranges_from_the_fermi_level": {"−1.5 to 0 eV": 0.72, "−0.3 to 0 eV": 0.35, "0 to 0.3 eV": 0.36, "0 to 1.5 eV": 0.67}, "shares_at_the_fermi_level_percent": {"Ru 4d": 48, "Nb 4d": 32, "Mn 3d": 9, "B 2p": 4, "the rest": 7}, "states_at_the_fermi_level_per_eV_per_atom_of_its_element": {"Nb 4d": 0.46, "Mn 3d": 0.64, "Ru 4d": 0.34, "B 2p": 0.075}}, "ground_state": {"method": "r²SCAN", "program": "our DFT code", "energy_above_hull_meV_per_atom": 0, "magnetic_order": "ferromagnetic"}, "notes_on_the_results": {"notes": ["Within 1.5 eV of the Fermi level the density of states, per eV and atom and averaged over about 0.1 eV, is highest (1.16) at +1.35 eV. Within 1.5 eV of the Fermi level it is lowest (0.25) at +0.45 eV."]}, "run_times": {"this_property": ["Our DFT code, r²SCAN single point with density of states, 2 runs (20 atoms, 1,078-point k-mesh for the density of states, spin-polarised): 2.2 min (192 k-points) and 4.8 min (648 k-points) on 16 vCPUs (Intel Xeon)."]}}